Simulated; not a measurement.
{"series": "Nb clusters on W(110), with half a layer of O in threefold hollows (2×1)", "what_changes": "the number of atoms", "about": "These values are gathered from the members' own records, and the series may have further members that aren't given here. A pair of members is compared in the methods that have both. The methods disagree on it if two put it in opposite orders, each by more than any stated margin, and it's otherwise too close to tell if one is within that margin. Signs are counted likewise. A percentage is null where the mean size is within the margin. Agreement between methods doesn't show that they're right.", "quantities": [{"quantity": "energy per atom over the bulk metal, in eV", "methods_and_checks": ["Slab DFT in our DFT code, on the lowest flat and heaped clusters that a search with learned potentials and DFT found. Each semilocal method relaxed those, and any hybrid's or VASP's values are single points. A positive binding is a gain. One that breaks or much stretches a bond of the slab counts as reacted, and is used only where no other was found, or where most clusters react. A cluster is heaped if an atom sits on top of others, or stands over 1.2 Å above one and clearly further from the slab, so an upright one counts. Any other is called flat, and can be tilted, puckered or even three-dimensional. Either may be a saddle. This method missed our own marks against measurements. In r²SCAN+rVV10, dimers' binding on metals had a median error of 47% (0.09 eV; always guessing the measured median gives 34%), too strong in 6 of 14, with the right sign in 10 of 11 changes over 0.1 eV. Lone atoms' binding, nearly all on metals, had a median error of 26% (0.53 eV; always guessing the measured median gives 15%), too strong in 21 of 26, with the right sign in 48 of 62 changes over 0.1 eV. Whether the flat cluster of six is the lower gave the observed wetting in 50 of 59 pairs, and wrongly said 'wets' in 9 and 'does not wet' in 0, while guessing that metals alone are wetted gets 50. No nitride, silica or passivated face was among these. The search can miss a form's lowest cluster, and the slab, its mesh or a sheet's cell can be too small. A search of twice the effort from another seed, on 25 random pairs whose surface mostly stays intact, ended over 0.1 eV lower for 8 of 129 structures and as much higher for 1 (by at most 1.2 eV, or 11% of that one's binding against free atoms). It found 6 forms that the first hadn't, and missed 3. With a denser mesh (and a metal one layer thicker) or a wider sheet, the binding per atom of 12 clusters of four against free atoms moved by at most 0.09 eV (2%). Heaped less flat moved by at most 0.11 eV (10% of its mean size), but for one case whose new search missed the lowest heap, by 2.0 eV."], "members": [{"member": "2 atoms", "note": "In RPBE a structure is from another search. The surface reacts, and a lower structure may well have been missed.", "r²SCAN+rVV10": 0.09, "RPBE": -0.13, "PBEsol": 0.2}, {"member": "3 atoms", "note": "In RPBE a structure is from another search. The surface reacts, and a lower structure may well have been missed.", "r²SCAN+rVV10": 0.02, "RPBE": -0.09, "PBEsol": 0.1}], "agreement": {"margin": 0.04, "all methods": {"on_each_member's_sign": {"agree": 0, "disagree": 2}, "on_each_pair's_order": {"agree": 0, "disagree": 0, "too_close_to_tell": 1}}, "RPBE against r²SCAN+rVV10": {"on_each_member's_sign": {"agree": 0, "disagree": 1, "too_close_to_tell": 1}, "on_each_pair's_order": {"agree": 0, "disagree": 0, "too_close_to_tell": 1}, "mean_difference": -0.165, "mean_absolute_difference_as_percent_of_the_mean_size": 300.0, "mean_absolute_difference_in_changes_between_members_as_percent_of_their_mean_size": 157.1}, "PBEsol against r²SCAN+rVV10": {"on_each_member's_sign": {"agree": 1, "disagree": 0, "too_close_to_tell": 1}, "on_each_pair's_order": {"agree": 1, "disagree": 0}, "mean_difference": 0.095, "mean_absolute_difference_as_percent_of_the_mean_size": 172.7, "mean_absolute_difference_in_changes_between_members_as_percent_of_their_mean_size": 42.9}}}]}